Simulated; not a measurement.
{"subject": "Diffusion of Ti along the Σ5 (001) twist boundary of Al (fcc)", "series": ["Solutes and the host's own atoms diffusing along the Σ5 (001) twist boundary of Al (fcc), in which the moving element changes", "Diffusion of Ti along grain boundaries of Al (fcc), in which the boundary changes", "Diffusion of Ti along the Σ5 (001) twist boundary of metals, in which the host changes"], "method": "Plane-wave PAW r²SCAN in our DFT code, at a cutoff of 360 eV, with no spin–orbit coupling, zero-point energy, tunnelling or entropy. The periodic cell has 150 sites and one defect, 8.9 Å from its images. Its size is fixed, as are the atoms at its second boundary, 16.3 Å away on one side and 14.2 Å on the other side. The perfect crystal's cell has 108 sites, and meshes that are about as dense. The perfect crystal's lowest form was also relaxed in r²SCAN in a cell of 256 sites. That changes its lowest energy by -0.12 eV in r²SCAN, and the segregation energies count from there. PBEsol and RPBE take r²SCAN's change. The perfect crystal's barriers are still the smaller cell's. A learned potential proposed the defect's forms and the hops between them, some of several atoms at once, within about 4.5 Å of the boundary. An optimiser of ours then relaxed on r²SCAN's forces the forms that might be lowest, and the forms and saddles of the lowest routes, aiming at 0.03 eV/Å, on 5 k-points and with a Gaussian smearing of 0.25 eV. Those runs had no spin. It passed by those of the host's hops that the potential, corrected by the case's DFT results, put about 0.3 eV or more under their route's top. For some lesser hop it found only a path that stays under the route's top, and no saddle. Hops in which atoms pass from site to site in a ring round the cell were left out. Each relaxed hop was traced from end to end, in steps that move no atom by more than about 1 Å, so a short one may have no points but its ends and its top. No frequencies were calculated. Each energy is a single point on 24 k-points, with a search for lower electronic states, extrapolated from a smearing of 0.15 eV. There the program solves a few k-points and interpolates to the rest, and the search's trials take a coarser mesh. The other methods are such single points on r²SCAN's deciding structures, on 24 k-points, scaled to their own volume of Al: PBEsol (330 eV, lengths × 1.0048) and RPBE (330 eV, lengths × 1.0177). Lengths, charges and moments are r²SCAN's. A route is a chain of hops that carries Ti on without end, at least partly along the named direction, and its migration barrier is its highest point over that defect's lowest form. A guest and its vacancy or extra atom travel together, within about half the cell's width, so routes on which they part are left out. Each activation energy counts from the lowest state in its own cell, so where the boundary binds the mover it can have a higher one than the crystal and still carry more. An activation energy adds the cost of forming that defect from the lowest state of Ti in the same cell, with the host's atoms taken from or given to the perfect crystal.", "known_errors": "In random cases without a gap, a second search, twice as hard and on another potential, changed the easiest direction's value by 0.03 eV on average (2% of the mean value), and by over 0.1 eV in 4 of 32, and the other direction's by 0.02 eV on average (1% of the mean value), and by over 0.1 eV in 3 of 32. In tests, mostly of metals' grain boundaries, a new search in a cell of about twice the area changed the easiest direction's value by 0.15 eV on average (8% of the mean value), and by over 0.1 eV in 7 of 12, and the other direction's by 0.13 eV on average (6% of the mean value), and by over 0.1 eV in 3 of 11. One ordered boundary or interface at 0 K isn't a real one, which is more disordered and has many routes. Ti in Al still feels its images in these cells. ", "lab_check": "This sort missed its lab check, of activation energies in metals. Differences between guests in one metal were off by 0.41 eV, or 148% of their measured size. Differences between metals' self-diffusion were off by 0.50 eV, or 54% of their measured size. Most guests' measurements are of the triple product, which includes segregation, and were compared with the route's top over the guest in the perfect crystal. The median of three of our higher-energy boundaries stood for a polycrystal. Each was taken in its easiest direction, though a real polycrystal needs the harder ones too.", "clean_boundary": {"method": "r²SCAN", "crystal": "fcc", "sigma": 5, "disorientation_deg": 36.87, "energy_J_m2": 0.483, "excess_volume_A": 0.28, "work_of_separation_J_m2": 1.65, "roomiest_hole_radius_A": 2.11, "roomiest_hole_radius_in_the_bulk_A": 2.0, "repeat_in_coincidence_cells": 1, "found_by": "A search of 1,815 trials on interatomic potentials, ranked by the learned PET-MAD, varied the grains' slide, the boundary's number of atoms and its repeat, at the crystal's composition. r²SCAN relaxed the lowest candidates, and this is the lowest of those that ended soundly, or the simplest that ties with it."}, "doubts": ["Some of these results are doubtful; see the notes after them."], "in_the_perfect_crystal": [{"defect": "Ti on a site", "searched": {"PET-MAD": {"starts": 5, "forms": 1}, "r²SCAN": {"forms": 1}}, "forms": [{"form": "A", "Ti": {"neighbours_A": {"Al": [2.8, 2.8, 2.8, 2.8, 2.8, 2.8, 2.8, 2.8, 2.8, 2.8, 2.81, 2.81]}, "next_atom_beyond_those_A": 4.01, "Voronoi_volume_A3": 15.6, "from_the_nearest_Al_site_A": 0.0}, "over_the_lowest_form_eV": {"r²SCAN": 0.0}}], "lowest_form_over_the_lowest_state_of_Ti_here_eV": {"r²SCAN": 0.0, "PBEsol": 0.0, "RPBE": 0.0}}, {"defect": "Ti in place of Al, with one Al vacancy", "searched": {"PET-MAD": {"starts": 20, "forms": 5, "paths": 15}, "r²SCAN": {"forms": 4, "paths": 1}}, "forms": [{"form": "A", "Ti": {"neighbours_A": {"Al": [2.79, 2.79, 2.8, 2.8, 2.8, 2.8, 2.8, 2.8, 2.82, 2.82, 2.82, 2.82]}, "next_atom_beyond_those_A": 3.99, "Voronoi_volume_A3": 15.6, "from_the_nearest_Al_site_A": 0.03}, "emptiest_Al_site_before_it_was_emptied": {"neighbours_A": {"Al": [2.82, 2.82, 2.82, 2.82, 2.82, 2.82, 2.82, 2.82, 2.82, 2.82, 2.82, 2.82]}, "next_atom_beyond_those_A": 3.99, "Voronoi_volume_A3": 15.9}, "nearest_atom_to_that_site_now_A": 2.77, "Ti_to_that_A": 3.96, "over_the_lowest_form_eV": {"r²SCAN": 0.0}}, {"form": "B", "Ti": {"neighbours_A": {"Al": [2.79, 2.79, 2.79, 2.79, 2.79, 2.8, 2.8, 2.8, 2.8, 2.8, 2.8]}, "next_atom_beyond_those_A": 3.94, "Voronoi_volume_A3": 16.6, "from_the_nearest_Al_site_A": 0.0}, "emptiest_Al_site_before_it_was_emptied": {"neighbours_A": {"Al": [2.82, 2.82, 2.82, 2.82, 2.82, 2.82, 2.82, 2.82, 2.82, 2.82, 2.82, 2.82]}, "next_atom_beyond_those_A": 3.99, "Voronoi_volume_A3": 15.9}, "nearest_atom_to_that_site_now_A": 2.75, "Ti_to_that_A": 2.83, "over_the_lowest_form_eV": {"r²SCAN": 0.34}}], "lowest_form_over_the_lowest_state_of_Ti_here_eV": {"r²SCAN": 0.64, "PBEsol": 0.69, "RPBE": 0.57}, "main_hops": [{"hop": 1, "between_forms": ["B", "B"], "atoms_that_move_A": [["Ti", 2.83]], "Ti_at_the_top": {"neighbours_A": {"Al": [2.62, 2.62, 2.62, 2.62, 3.01, 3.01, 3.01, 3.02]}, "next_atom_beyond_those_A": 3.66, "Voronoi_volume_A3": 19.8}, "top_over_its_two_ends_eV": {"r²SCAN": [1.34, 1.34]}, "top_over_the_lowest_form_eV": {"r²SCAN": 1.68}}], "lowest_route_in_any_direction": {"hops_in_a_repeat": 4, "repeat_A": 2.83, "highest_hop": 1, "migration_barrier_eV": {"r²SCAN": 1.68, "PBEsol": 1.58, "RPBE": 1.48}}}, {"defect": "Ti as an interstitial, or on a site beside an interstitial Al atom", "not_calculated": "The learned potential put this defect's forms, and any routes that it found, over 1 eV above another's."}], "at_the_boundary": [{"defect": "Ti on a site", "searched": {"PET-MAD": {"starts": 36, "forms": 20}, "r²SCAN": {"forms": 9}}, "forms": [{"form": "A", "Ti": {"height_A": 3.13, "neighbours_A": {"Al": [2.75, 2.77, 2.77, 2.78, 2.78, 2.79, 2.79, 2.79, 2.8, 2.81, 2.81, 2.9]}, "next_atom_beyond_those_A": 3.98, "Voronoi_volume_A3": 15.4, "from_the_nearest_Al_site_A": 0.01}, "over_the_lowest_form_eV": {"r²SCAN": 0.0}}], "lowest_form_over_the_lowest_state_of_Ti_here_eV": {"r²SCAN": 0.0, "PBEsol": 0.0, "RPBE": 0.0}}, {"defect": "Ti in place of Al, with one Al vacancy", "searched": {"PET-MAD": {"starts": 292, "forms": 288, "paths": 377}, "r²SCAN": {"forms": 42, "paths": 10, "further_tops_looked_at": 2}}, "forms": [{"form": "A", "Ti": {"height_A": 3.13, "neighbours_A": {"Al": [2.75, 2.76, 2.77, 2.78, 2.78, 2.79, 2.8, 2.8, 2.81, 2.81, 2.81, 2.89]}, "next_atom_beyond_those_A": 3.94, "Voronoi_volume_A3": 15.4, "from_the_nearest_Al_site_A": 0.03}, "emptiest_Al_site_before_it_was_emptied": {"height_A": 3.2, "neighbours_A": {"Al": [2.78, 2.78, 2.79, 2.79, 2.79, 2.8, 2.8, 2.8, 2.84, 2.84, 2.84, 2.85]}, "next_atom_beyond_those_A": 3.93, "Voronoi_volume_A3": 15.7}, "nearest_atom_to_that_site_now_A": 2.7, "Ti_to_that_A": 3.98, "over_the_lowest_form_eV": {"r²SCAN": 0.0}}, {"form": "B", "Ti": {"height_A": 3.13, "neighbours_A": {"Al": [2.74, 2.76, 2.77, 2.78, 2.78, 2.79, 2.8, 2.81, 2.81, 2.81, 2.82, 2.9]}, "next_atom_beyond_those_A": 3.94, "Voronoi_volume_A3": 15.5, "from_the_nearest_Al_site_A": 0.02}, "emptiest_Al_site_before_it_was_emptied": {"height_A": 3.2, "neighbours_A": {"Al": [2.78, 2.78, 2.79, 2.79, 2.79, 2.8, 2.8, 2.8, 2.84, 2.84, 2.84, 2.85]}, "next_atom_beyond_those_A": 3.93, "Voronoi_volume_A3": 15.7}, "nearest_atom_to_that_site_now_A": 2.69, "Ti_to_that_A": 3.98, "over_the_lowest_form_eV": {"r²SCAN": 0.01}}, {"form": "C", "Ti": {"height_A": 1.03, "neighbours_A": {"Al": [2.7, 2.72, 2.8, 2.82, 2.83, 2.9, 2.93, 2.98, 2.98, 3.0, 3.06, 3.19, 3.34]}, "next_atom_beyond_those_A": 4.09, "Voronoi_volume_A3": 17.4, "from_the_nearest_Al_site_A": 0.52}, "emptiest_Al_site_before_it_was_emptied": {"height_A": 1.22, "neighbours_A": {"Al": [2.61, 2.76, 2.78, 2.78, 2.78, 2.79, 2.79, 2.83, 2.88, 2.92]}, "next_atom_beyond_those_A": 3.61, "Voronoi_volume_A3": 16.9}, "nearest_atom_to_that_site_now_A": 1.55, "Ti_to_that_A": 2.59, "host_atoms_well_off_their_sites": 2, "over_the_lowest_form_eV": {"r²SCAN": 0.59}}, {"form": "D", "Ti": {"height_A": 1.17, "neighbours_A": {"Al": [2.61, 2.71, 2.72, 2.77, 2.79, 2.81, 2.83, 2.84, 2.86, 3.0, 3.1]}, "next_atom_beyond_those_A": 3.79, "Voronoi_volume_A3": 16.5, "from_the_nearest_Al_site_A": 0.22}, "emptiest_Al_site_before_it_was_emptied": {"height_A": 1.22, "neighbours_A": {"Al": [2.61, 2.76, 2.78, 2.78, 2.78, 2.79, 2.79, 2.83, 2.88, 2.92]}, "next_atom_beyond_those_A": 3.61, "Voronoi_volume_A3": 16.9}, "nearest_atom_to_that_site_now_A": 1.62, "Ti_to_that_A": 4.22, "host_atoms_well_off_their_sites": 1, "over_the_lowest_form_eV": {"r²SCAN": 0.67}}, {"form": "E", "Ti": {"height_A": 0.81, "neighbours_A": {"Al": [2.62, 2.71, 2.71, 2.77, 2.78, 2.81, 2.83, 2.84, 2.86, 3.01, 3.12]}, "next_atom_beyond_those_A": 3.81, "Voronoi_volume_A3": 16.5, "from_the_nearest_Al_site_A": 1.19}, "emptiest_Al_site_before_it_was_emptied": {"height_A": 1.22, "neighbours_A": {"Al": [2.61, 2.76, 2.78, 2.78, 2.78, 2.79, 2.79, 2.83, 2.88, 2.92]}, "next_atom_beyond_those_A": 3.61, "Voronoi_volume_A3": 16.9}, "nearest_atom_to_that_site_now_A": 1.68, "Ti_to_that_A": 4.36, "host_atoms_well_off_their_sites": 4, "over_the_lowest_form_eV": {"r²SCAN": 0.69}}, {"form": "F", "Ti": {"height_A": 1.18, "neighbours_A": {"Al": [2.61, 2.71, 2.72, 2.77, 2.78, 2.79, 2.81, 2.83, 2.86, 2.98, 3.18]}, "next_atom_beyond_those_A": 3.86, "Voronoi_volume_A3": 16.5, "from_the_nearest_Al_site_A": 0.18, "Bader_charge_e": 0.85}, "emptiest_Al_site_before_it_was_emptied": {"height_A": 1.22, "neighbours_A": {"Al": [2.62, 2.76, 2.78, 2.78, 2.78, 2.79, 2.8, 2.83, 2.88, 2.89]}, "next_atom_beyond_those_A": 3.64, "Voronoi_volume_A3": 16.9}, "nearest_atom_to_that_site_now_A": 1.57, "Ti_to_that_A": 4.17, "host_atoms_well_off_their_sites": 2, "over_the_lowest_form_eV": {"r²SCAN": 0.71}}], "lowest_form_over_the_lowest_state_of_Ti_here_eV": {"r²SCAN": 0.54, "PBEsol": 0.61, "RPBE": 0.49}, "main_hops": [{"hop": 1, "between_forms": ["E", "D"], "atoms_that_move_A": [["Ti", 2.19], ["Al", 1.62], ["Al", 1.59]], "Ti_at_the_top": {"height_A": 1.0, "neighbours_A": {"Al": [2.59, 2.59, 2.71, 2.8, 2.8, 2.83, 2.83, 2.95, 2.98, 3.03, 3.08]}, "next_atom_beyond_those_A": 3.55, "Voronoi_volume_A3": 16.4}, "top_over_its_two_ends_eV": {"r²SCAN": [0.57, 0.59]}, "top_over_the_lowest_form_eV": {"r²SCAN": 1.26}}, {"hop": 2, "between_forms": ["C", "F"], "atoms_that_move_A": [["Al", 2.47], ["Ti", 2.41], ["Al", 1.71], ["Al", 1.34], ["Al", 0.87]], "Ti_at_the_top": {"height_A": 0.98, "neighbours_A": {"Al": [2.59, 2.59, 2.71, 2.8, 2.81, 2.82, 2.85, 2.94, 2.97, 3.04, 3.09]}, "next_atom_beyond_those_A": 3.59, "Voronoi_volume_A3": 16.4}, "top_over_its_two_ends_eV": {"r²SCAN": [0.75, 0.62]}, "top_over_the_lowest_form_eV": {"r²SCAN": 1.33}}], "lowest_route_along_[310]": {"hops_in_a_repeat": 10, "repeat_A": {"[310]": 6.32, "[-130]": 0.0}, "highest_hop": 2, "migration_barrier_eV": {"r²SCAN": 1.33, "PBEsol": 1.13, "RPBE": 1.14}}, "lowest_route_along_[-130]": {"hops_in_a_repeat": 11, "repeat_A": {"[310]": 0.0, "[-130]": 6.32}, "highest_hop": 1, "migration_barrier_eV": {"r²SCAN": 1.26, "PBEsol": 1.07, "RPBE": 1.09}}}, {"defect": "Ti as an interstitial, or on a site beside an interstitial Al atom", "searched": {"PET-MAD": {"starts": 258, "forms": 207, "paths": 978}, "r²SCAN": {"forms": 43, "paths": 23, "further_tops_looked_at": 19}}, "forms": [{"form": "A", "Ti": {"height_A": 3.21, "neighbours_A": {"Al": [2.68, 2.76, 2.76, 2.78, 2.78, 2.79, 2.79, 2.79, 2.8, 2.81, 2.83, 2.85]}, "next_atom_beyond_those_A": 3.91, "Voronoi_volume_A3": 15.3, "from_the_nearest_Al_site_A": 0.1}, "Al_atom_farthest_off_a_site": {"height_A": 1.0, "neighbours_A": {"Al": [2.58, 2.58, 2.59, 2.67, 2.69, 2.77, 2.79, 2.87, 2.88]}, "next_atom_beyond_those_A": 3.44, "Voronoi_volume_A3": 16.0, "from_the_nearest_Al_site_A": 1.32}, "Ti_to_that_A": 6.7, "host_atoms_well_off_their_sites": 6, "over_the_lowest_form_eV": {"r²SCAN": 0.0}}, {"form": "B", "Ti": {"height_A": 0.73, "neighbours_A": {"Al": [2.67, 2.68, 2.71, 2.72, 2.72, 2.79, 2.8, 2.8, 2.82, 2.87, 2.9]}, "next_atom_beyond_those_A": 3.67, "Voronoi_volume_A3": 15.7, "from_the_nearest_Al_site_A": 1.19}, "Al_atom_farthest_off_a_site": {"height_A": 0.68, "neighbours_A": {"Al": [2.67, 2.67, 2.69, 2.77, 2.79, 2.79, 2.81, 2.82, 2.84, 2.97, 2.98]}, "next_atom_beyond_those_A": 3.87, "Voronoi_volume_A3": 16.2, "from_the_nearest_Al_site_A": 1.34}, "Ti_to_that_A": 3.88, "host_atoms_well_off_their_sites": 5, "over_the_lowest_form_eV": {"r²SCAN": 0.28}}, {"form": "C", "Ti": {"height_A": 0.72, "neighbours_A": {"Al": [2.67, 2.68, 2.7, 2.72, 2.73, 2.78, 2.8, 2.8, 2.81, 2.86, 2.91]}, "next_atom_beyond_those_A": 3.68, "Voronoi_volume_A3": 15.7, "from_the_nearest_Al_site_A": 1.2}, "Al_atom_farthest_off_a_site": {"height_A": 0.68, "neighbours_A": {"Al": [2.67, 2.68, 2.69, 2.78, 2.79, 2.79, 2.8, 2.81, 2.83, 2.97, 2.97]}, "next_atom_beyond_those_A": 3.86, "Voronoi_volume_A3": 16.2, "from_the_nearest_Al_site_A": 1.33}, "Ti_to_that_A": 3.89, "host_atoms_well_off_their_sites": 5, "over_the_lowest_form_eV": {"r²SCAN": 0.31}}, {"form": "D", "Ti": {"height_A": 1.3, "neighbours_A": {"Al": [2.58, 2.63, 2.68, 2.68, 2.71, 2.72, 2.78, 2.85, 2.9, 3.04, 3.06, 3.34]}, "next_atom_beyond_those_A": 3.96, "Voronoi_volume_A3": 15.5, "from_the_nearest_Al_site_A": 0.56}, "Al_atom_farthest_off_a_site": {"height_A": 0.51, "neighbours_A": {"Al": [2.53, 2.59, 2.65, 2.69, 2.7, 2.71, 2.72, 2.73, 2.76]}, "next_atom_beyond_those_A": 3.38, "Voronoi_volume_A3": 15.5, "from_the_nearest_Al_site_A": 1.5}, "Ti_to_that_A": 4.35, "host_atoms_well_off_their_sites": 2, "over_the_lowest_form_eV": {"r²SCAN": 0.7}}, {"form": "E", "Ti": {"height_A": 1.29, "neighbours_A": {"Al": [2.57, 2.63, 2.68, 2.68, 2.71, 2.72, 2.78, 2.86, 2.91, 3.04, 3.06, 3.32]}, "next_atom_beyond_those_A": 3.94, "Voronoi_volume_A3": 15.5, "from_the_nearest_Al_site_A": 0.54}, "Al_atom_farthest_off_a_site": {"height_A": 0.51, "neighbours_A": {"Al": [2.53, 2.59, 2.65, 2.69, 2.7, 2.71, 2.72, 2.73, 2.77]}, "next_atom_beyond_those_A": 3.37, "Voronoi_volume_A3": 15.5, "from_the_nearest_Al_site_A": 1.48}, "Ti_to_that_A": 4.34, "host_atoms_well_off_their_sites": 2, "over_the_lowest_form_eV": {"r²SCAN": 0.75}}], "lowest_form_over_the_lowest_state_of_Ti_here_eV": {"r²SCAN": 1.22, "PBEsol": 1.0, "RPBE": 0.96}, "main_hops": [{"hop": 1, "between_forms": ["one that isn't listed", "one that isn't listed"], "atoms_that_move_A": [["Ti", 1.88], ["Al", 1.82], ["Al", 1.51], ["Al", 0.96]], "Ti_at_the_top": {"height_A": 1.08, "neighbours_A": {"Al": [2.57, 2.59, 2.61, 2.63, 2.64, 2.85, 2.9, 2.99, 3.0, 3.03]}, "next_atom_beyond_those_A": 3.32, "Voronoi_volume_A3": 16.2}, "top_over_the_lowest_form_eV": {"r²SCAN": 0.94}}, {"hop": 2, "between_forms": ["one that isn't listed", "one that isn't listed"], "atoms_that_move_A": [["Ti", 1.89], ["Al", 1.85], ["Al", 1.53], ["Al", 1.01]], "Ti_at_the_top": {"height_A": 1.11, "neighbours_A": {"Al": [2.56, 2.6, 2.61, 2.63, 2.64, 2.81, 2.91, 2.97, 3.06, 3.09]}, "next_atom_beyond_those_A": 3.26, "Voronoi_volume_A3": 16.2}, "top_over_the_lowest_form_eV": {"r²SCAN": 0.97}}, {"hop": 3, "between_forms": ["one that isn't listed", "one that isn't listed"], "atoms_that_move_A": [["Al", 1.95], ["Al", 1.87], ["Al", 1.23], ["Ti", 1.2], ["Al", 1.12], ["Al", 1.09], ["Al", 0.94]], "Ti_at_the_top": {"height_A": 1.17, "neighbours_A": {"Al": [2.59, 2.63, 2.66, 2.73, 2.76, 2.77, 2.86, 2.87, 2.94, 3.11, 3.14, 3.2]}, "next_atom_beyond_those_A": 3.78, "Voronoi_volume_A3": 16.2}, "top_over_the_lowest_form_eV": {"r²SCAN": 0.98}}, {"hop": 4, "between_forms": ["one that isn't listed", "one that isn't listed"], "atoms_that_move_A": [["Al", 1.75], ["Ti", 1.63], ["Al", 1.47], ["Al", 1.23], ["Al", 1.22], ["Al", 1.15], ["Al", 1.14], ["Al", 0.84]], "Ti_at_the_top": {"height_A": 0.0, "neighbours_A": {"Al": [2.52, 2.52, 2.54, 2.55, 2.62, 2.62, 2.63, 2.63, 2.89, 2.91]}, "next_atom_beyond_those_A": 4.03, "Voronoi_volume_A3": 13.7}, "top_over_the_lowest_form_eV": {"r²SCAN": 0.99}}, {"hop": 5, "between_forms": ["one that isn't listed", "one that isn't listed"], "atoms_that_move_A": [["Ti", 1.91], ["Al", 1.85], ["Al", 1.54], ["Al", 0.99]], "Ti_at_the_top": {"height_A": 0.9, "neighbours_A": {"Al": [2.57, 2.59, 2.6, 2.62, 2.64, 2.83, 2.9, 2.99, 3.02, 3.03]}, "next_atom_beyond_those_A": 3.33, "Voronoi_volume_A3": 16.1}, "top_over_the_lowest_form_eV": {"r²SCAN": 1.0}}, {"hop": 6, "between_forms": ["B", "D"], "atoms_that_move_A": [["Ti", 1.93], ["Al", 1.87], ["Al", 1.55], ["Al", 1.01]], "Ti_at_the_top": {"height_A": 1.1, "neighbours_A": {"Al": [2.56, 2.59, 2.6, 2.62, 2.63, 2.83, 2.9, 2.99, 3.03, 3.04]}, "next_atom_beyond_those_A": 3.31, "Voronoi_volume_A3": 16.1}, "top_over_its_two_ends_eV": {"r²SCAN": [0.73, 0.31]}, "top_over_the_lowest_form_eV": {"r²SCAN": 1.01}}, {"hop": 7, "between_forms": ["C", "E"], "atoms_that_move_A": [["Ti", 1.94], ["Al", 1.91], ["Al", 1.58], ["Al", 1.05]], "Ti_at_the_top": {"height_A": 1.1, "neighbours_A": {"Al": [2.56, 2.59, 2.6, 2.62, 2.63, 2.82, 2.91, 2.97, 3.04, 3.05]}, "next_atom_beyond_those_A": 3.3, "Voronoi_volume_A3": 16.1}, "top_over_its_two_ends_eV": {"r²SCAN": [0.72, 0.28]}, "top_over_the_lowest_form_eV": {"r²SCAN": 1.03}}], "lowest_route_along_[310]": {"hops_in_a_repeat": 24, "repeat_A": {"[310]": 6.32, "[-130]": 0.0}, "highest_hop": 6, "migration_barrier_eV": {"r²SCAN": 1.01, "PBEsol": 0.95, "RPBE": 0.93}}, "lowest_route_along_[-130]": {"hops_in_a_repeat": 16, "repeat_A": {"[310]": 0.0, "[-130]": 6.32}, "highest_hop": 7, "migration_barrier_eV": {"r²SCAN": 1.03, "PBEsol": 0.97, "RPBE": 0.95}}}], "result": {"in the perfect crystal": {"carried_in_r²SCAN_by": "Ti in place of Al, with one Al vacancy", "activation_energy_eV": {"r²SCAN": 2.32, "PBEsol": 2.26, "RPBE": 2.06}}, "along [310]": {"carried_in_r²SCAN_by": "Ti in place of Al, with one Al vacancy", "activation_energy_eV": {"r²SCAN": 1.88, "PBEsol": 1.74, "RPBE": 1.63}}, "along [-130]": {"carried_in_r²SCAN_by": "Ti in place of Al, with one Al vacancy", "activation_energy_eV": {"r²SCAN": 1.81, "PBEsol": 1.68, "RPBE": 1.58}}, "segregation_energy_eV_negative_if_bound": {"r²SCAN": -0.26, "PBEsol": -0.22, "RPBE": -0.21}, "easiest_top_over_the_lowest_state_in_the_perfect_crystal_eV": {"r²SCAN": 1.55, "PBEsol": 1.46, "RPBE": 1.37}, "easiest_direction_less_the_perfect_crystal_eV": {"r²SCAN": -0.51, "PBEsol": -0.59, "RPBE": -0.48}, "agreement": "The methods agree on the sign. In r²SCAN, PBEsol and RPBE the activation energy is lower along the boundary. They span 0.11 eV, or 19% of the largest.", "with_the_segregation_energy_counted": {"about": "That difference plus the segregation energy is the change in the activation energy of the flux of Ti, while it's dilute and in equilibrium with the perfect crystal. A strongly bound one soon fills its sites, and then gains less.", "easiest_direction_less_the_perfect_crystal_eV": {"r²SCAN": -0.77, "PBEsol": -0.81, "RPBE": -0.69}, "agreement": "The methods agree on the sign. In r²SCAN, PBEsol and RPBE that flux has a lower activation energy along the boundary. They span 0.12 eV, or 15% of the largest."}, "second_code": "On the same structures and the relaxations' k-points, r²SCAN gives the easiest route a migration barrier of 1.29 eV in our DFT code and 1.29 eV in VASP, 0% apart.", "log10_rates": {"about": "The common logarithm of (kT/h) exp(−E/kT), per second, with that activation energy as E. The prefactor is assumed, and entropies and correlation are left out, so it may be off by a few powers of ten.", "at_100_C": {"easiest direction": {"r²SCAN": -11.6, "PBEsol": -9.8, "RPBE": -8.4, "spread": 3.2}, "perfect crystal": {"r²SCAN": -18.4, "PBEsol": -17.6, "RPBE": -14.9, "spread": 3.5}}, "at_400_C": {"easiest direction": {"r²SCAN": -0.4, "PBEsol": 0.6, "RPBE": 1.3, "spread": 1.7}, "perfect crystal": {"r²SCAN": -4.2, "PBEsol": -3.8, "RPBE": -2.3, "spread": 1.9}}}}, "structures": {"of": "Ti in place of Al, with one Al vacancy, at the boundary, relaxed in r²SCAN", "cell_A": [[6.3161, 6.3161, 0.0], [-6.3161, 6.3161, 0.0], [0.5753, -1.768, 30.5268]], "boundary_at_z_A": 15.26, "symbols": "Al Al Al Al Al Al Al Al Al Al Al Al Al Al Al Al Al Al Al Al Al Al Al Al Al Al Al Al Al Al Al Al Al Al Al Al Al Al Al Al Al Al Al Al Al Al Al Al Al Al Al Al Al Al Al Al Al Al Al Al Al Al Al Al Al Al Al Al Al Al Al Al Al Al Al Al Al Al Al Al Al Al Al Al Al Al Al Al Al Al Al Al Al Al Al Al Al Al Al Al Al Al Al Al Al Al Al Al Al Al Al Al Al Al Al Al Al Al Al Al Al Al Al Al Al Al Al Al Al Al Al Al Al Al Al Al Al Al Al Al Al Al Al Al Al Al Al Al Ti", "lowest_form_A": [[0.3, 0.97, 0.21], [5.33, 3.44, 0.22], [4.14, 6.01, 0.22], [2.87, 2.16, 0.22], [6.62, 2.32, 28.31], [2.77, 1.04, 28.31], [1.58, -1.52, 28.32], [4.05, 3.51, 28.32], [5.33, -0.23, 28.62], [2.16, 2.95, 30.45], [0.3, 7.29, 0.21], [5.33, 9.76, 0.22], [4.14, 12.32, 0.22], [2.87, 8.47, 0.22], [6.62, 8.64, 28.31], [2.77, 7.36, 28.31], [1.58, 4.8, 28.32], [4.05, 9.82, 28.32], [5.33, 6.08, 28.62], [2.16, 9.26, 30.45], [0.95, 2.86, 2.13], [6.03, 5.35, 2.13], [2.2, 0.28, 2.14], [3.45, 4.1, 2.14], [4.74, 1.57, 2.22], [2.83, 2.19, 4.15], [5.36, 3.47, 4.15], [4.11, 5.98, 4.15], [0.32, 0.95, 4.15], [1.58, 4.73, 4.15], [4.73, 1.57, 6.14], [3.46, 4.09, 6.15], [0.94, 2.84, 6.16], [2.22, 0.31, 6.16], [6.0, 5.37, 6.15], [5.36, 3.47, 8.12], [4.1, -0.33, 8.17], [2.85, 2.22, 8.15], [0.33, 0.96, 8.16], [1.57, 4.74, 8.18], [4.73, 1.59, 10.16], [5.98, 5.34, 10.15], [2.19, 0.32, 10.17], [0.96, 2.88, 10.2], [3.46, 4.12, 10.2], [2.86, 2.23, 12.16], [4.09, -0.28, 12.16], [0.28, 0.97, 12.17], [3.41, 4.15, 14.0], [2.15, 0.31, 14.04], [0.98, 2.94, 14.01], [6.01, 5.3, 14.06], [4.75, 1.65, 14.31], [1.57, 4.79, 16.15], [2.86, 1.06, 16.44], [5.33, -0.24, 16.44], [4.12, 3.54, 16.47], [6.58, 2.25, 16.49], [3.44, -0.88, 18.36], [0.94, 0.35, 18.36], [2.19, 2.93, 18.37], [6.01, 4.18, 18.39], [4.72, 1.64, 18.45], [5.34, -0.26, 20.38], [4.09, 3.55, 20.39], [6.62, 2.27, 20.39], [2.81, 1.02, 20.38], [1.56, 4.8, 20.38], [4.71, 1.65, 22.38], [3.45, -0.88, 22.39], [5.98, 4.17, 22.39], [0.92, 0.39, 22.39], [2.19, 2.91, 22.39], [5.34, -0.24, 24.39], [4.09, 3.54, 24.39], [2.81, 1.01, 24.39], [6.6, 2.29, 24.39], [1.56, 4.82, 24.39], [2.18, 2.92, 26.32], [0.89, 0.38, 26.4], [4.71, 1.63, 26.4], [5.96, 4.2, 26.4], [3.47, -0.87, 26.41], [0.95, 9.17, 2.13], [6.03, 11.67, 2.13], [2.2, 6.59, 2.14], [3.45, 10.41, 2.14], [4.74, 7.88, 2.22], [2.84, 8.51, 4.15], [5.36, 9.79, 4.16], [4.11, 12.3, 4.15], [0.33, 7.26, 4.15], [1.58, 11.04, 4.15], [4.73, 7.89, 6.17], [3.47, 10.41, 6.17], [0.94, 9.15, 6.15], [2.21, 6.62, 6.16], [6.0, 11.68, 6.16], [5.37, 9.78, 8.15], [4.11, 5.98, 8.15], [2.84, 8.49, 8.17], [0.3, 7.26, 8.15], [1.57, 11.04, 8.15], [4.75, 7.88, 10.15], [6.0, 11.68, 10.22], [2.19, 6.61, 10.21], [0.93, 9.14, 10.17], [3.46, 10.41, 10.16], [1.54, 11.03, 12.08], [2.9, 8.5, 12.16], [4.12, 5.98, 12.15], [5.37, 9.78, 12.16], [0.28, 7.28, 12.16], [3.43, 10.45, 14.04], [2.17, 6.59, 14.0], [0.98, 9.17, 14.04], [6.03, 11.68, 14.01], [4.76, 7.89, 14.34], [1.58, 11.1, 16.17], [2.83, 7.36, 16.44], [5.33, 6.08, 16.47], [4.14, 9.83, 16.47], [6.61, 8.56, 16.45], [3.43, 5.44, 18.37], [0.93, 6.67, 18.37], [2.19, 9.25, 18.37], [6.01, 10.49, 18.37], [4.72, 7.96, 18.45], [5.34, 6.06, 20.39], [4.09, 9.87, 20.38], [6.62, 8.59, 20.38], [2.81, 7.34, 20.38], [1.56, 11.12, 20.38], [4.71, 7.96, 22.38], [3.45, 5.44, 22.39], [5.98, 10.49, 22.39], [0.92, 6.7, 22.39], [2.19, 9.23, 22.39], [5.34, 6.07, 24.39], [4.09, 9.86, 24.39], [2.81, 7.32, 24.39], [6.6, 8.6, 24.39], [1.56, 11.14, 24.39], [2.18, 9.23, 26.32], [0.89, 6.7, 26.4], [4.71, 7.94, 26.4], [5.96, 10.52, 26.41], [3.47, 5.44, 26.41], [5.34, 3.46, 12.13]], "top_of_the_easiest_route_A": [[0.3, 0.97, 0.21], [5.33, 3.44, 0.22], [4.14, 6.01, 0.22], [2.87, 2.16, 0.22], [6.62, 2.32, 28.31], [2.77, 1.04, 28.31], [1.58, -1.52, 28.32], [4.05, 3.51, 28.32], [5.33, -0.23, 28.62], [2.16, 2.95, 30.45], [0.3, 7.29, 0.21], [5.33, 9.76, 0.22], [4.14, 12.32, 0.22], [2.87, 8.47, 0.22], [6.62, 8.64, 28.31], [2.77, 7.36, 28.31], [1.58, 4.8, 28.32], [4.05, 9.82, 28.32], [5.33, 6.08, 28.62], [2.16, 9.26, 30.45], [0.95, 2.8, 2.13], [6.03, 5.3, 2.13], [2.2, 0.22, 2.13], [3.45, 4.05, 2.13], [4.74, 1.51, 2.22], [2.83, 2.08, 4.15], [5.36, 3.36, 4.16], [4.11, 5.87, 4.15], [0.33, 0.83, 4.15], [1.58, 4.62, 4.16], [4.73, 1.4, 6.15], [3.47, 3.93, 6.15], [0.94, 2.67, 6.16], [2.21, 0.15, 6.15], [6.0, 5.2, 6.16], [5.37, 3.25, 8.14], [4.1, -0.55, 8.15], [2.83, 1.99, 8.16], [0.31, 0.73, 8.16], [1.58, 4.51, 8.15], [4.72, 1.28, 10.13], [6.03, 5.1, 10.14], [2.21, 0.04, 10.18], [0.92, 2.57, 10.17], [3.52, 3.83, 10.15], [1.65, 4.43, 12.09], [2.82, 1.92, 12.12], [4.02, -0.65, 12.28], [5.42, 3.02, 12.18], [0.29, 0.72, 12.21], [4.0, 3.86, 16.26], [2.05, 0.05, 14.12], [2.03, 3.15, 14.43], [6.14, 4.4, 14.41], [4.43, 1.61, 14.27], [1.48, 5.12, 16.42], [2.81, 1.29, 16.43], [5.42, 0.19, 16.37], [6.6, 2.67, 16.57], [3.5, -0.62, 18.4], [0.9, 0.63, 18.38], [2.19, 3.17, 18.37], [5.95, 4.46, 18.42], [4.7, 1.93, 18.41], [5.36, -0.03, 20.4], [4.08, 3.76, 20.38], [6.61, 2.5, 20.4], [2.8, 1.22, 20.38], [1.57, 5.02, 20.39], [4.7, 1.81, 22.38], [3.45, -0.72, 22.39], [5.98, 4.34, 22.39], [0.92, 0.55, 22.39], [2.18, 3.07, 22.39], [5.34, -0.14, 24.39], [4.08, 3.65, 24.39], [2.81, 1.11, 24.39], [6.59, 2.4, 24.4], [1.56, 4.92, 24.39], [2.18, 2.97, 26.32], [0.89, 0.43, 26.4], [4.71, 1.68, 26.4], [5.96, 4.26, 26.41], [3.47, -0.82, 26.41], [0.95, 9.12, 2.13], [6.03, 11.62, 2.13], [2.2, 6.54, 2.13], [3.45, 10.36, 2.13], [4.74, 7.83, 2.21], [2.83, 8.4, 4.15], [5.36, 9.68, 4.15], [4.11, 12.19, 4.15], [0.32, 7.15, 4.15], [1.58, 10.94, 4.15], [4.74, 7.72, 6.15], [3.47, 10.25, 6.15], [0.94, 8.98, 6.15], [2.22, 6.46, 6.15], [6.0, 11.51, 6.15], [5.35, 9.55, 8.15], [4.12, 5.78, 8.15], [2.85, 8.31, 8.15], [0.32, 7.03, 8.13], [1.59, 10.83, 8.15], [4.72, 7.63, 10.2], [5.96, 11.37, 10.13], [2.25, 6.35, 10.12], [0.95, 8.88, 10.12], [3.46, 10.13, 10.22], [1.49, 10.71, 12.13], [2.79, 8.1, 12.23], [4.3, 5.59, 12.18], [5.34, 9.57, 12.24], [0.29, 6.85, 11.97], [2.8, 9.93, 14.3], [2.76, 5.92, 14.23], [6.14, 11.46, 14.13], [4.85, 7.91, 14.27], [1.64, 11.4, 16.45], [2.78, 7.74, 16.3], [5.33, 6.27, 16.32], [4.3, 10.25, 16.37], [6.6, 8.79, 16.34], [3.44, 5.71, 18.32], [0.94, 6.96, 18.43], [2.23, 9.49, 18.43], [6.01, 10.74, 18.41], [4.7, 8.21, 18.34], [5.34, 6.29, 20.39], [4.1, 10.06, 20.39], [6.61, 8.8, 20.38], [2.83, 7.54, 20.39], [1.57, 11.33, 20.39], [4.71, 8.13, 22.39], [3.45, 5.6, 22.39], [5.99, 10.65, 22.39], [0.92, 6.87, 22.4], [2.19, 9.39, 22.39], [5.34, 6.18, 24.39], [4.09, 9.96, 24.39], [2.81, 7.43, 24.39], [6.59, 8.71, 24.39], [1.56, 11.24, 24.39], [2.18, 9.29, 26.33], [0.89, 6.75, 26.4], [4.71, 8.0, 26.4], [5.96, 10.57, 26.41], [3.47, 5.5, 26.41], [0.82, 7.95, 14.26]]}, "notes_on_the_results": {"doubts": ["For Ti in place of Al, with one Al vacancy, at the boundary: at its highest point in either direction the two sides have sheared by 0.6 Å, which one defect couldn't do to a wide boundary, so that barrier may depend on the cell's width.", "For Ti in place of Al, with one Al vacancy, at the boundary: its highest hop along [310] moves 5 atoms at once, by 8.8 Å in all, in a cell only 8.9 Å wide, so its barrier may depend on that width."]}, "run_times": ["search for forms and paths on the learned potential PET-MAD, 33 runs (107 to 151 atoms): 2 to 4,592 s each on 8 vCPUs (AMD EPYC, AMD EPYC 9755, Intel Xeon).", "search for forms and paths on the learned potential PET-MAD, 3 runs (149 to 151 atoms): 40 to 7,806 s each on 16 vCPUs (AMD EPYC, AMD EPYC 9755, Intel Xeon).", "force constants on the learned potential PET-MAD, from which DFT's optimiser starts, 32 runs (149 to 151 atoms): 44 to 625 s each on 8 vCPUs (AMD EPYC, AMD EPYC 9755, Intel Xeon).", "r²SCAN relaxations of forms, paths and saddles in our DFT code, 39 runs (149 to 151 atoms): 9 to 198 s each on one H100.", "r²SCAN single point, with a search for lower electronic states, in our DFT code, 29 runs (107 to 256 atoms): 18 to 30 s each on one H100.", "PBEsol stresses of the perfect crystal, for its lattice, in our DFT code (1 atoms): 4 s on 16 vCPUs (AMD EPYC).", "PBEsol single point, with a search for lower electronic states, in our DFT code, 14 runs (107 to 151 atoms): 10 to 25 s each on one H100.", "RPBE stresses of the perfect crystal, for its lattice, in our DFT code (1 atoms): 4 s on 16 vCPUs (AMD EPYC).", "RPBE single point, with a search for lower electronic states, in our DFT code, 14 runs (107 to 151 atoms): 11 to 25 s each on one H100.", "r²SCAN relaxations of forms, paths and saddles in our DFT code, 5 runs (107 to 108 atoms): 82 to 224 s each on 8 vCPUs (AMD EPYC, Intel Xeon).", "PBEsol single point, with a search for lower electronic states, in our DFT code (108 atoms): 85 s on 16 vCPUs (Intel Xeon).", "RPBE single point, with a search for lower electronic states, in our DFT code (108 atoms): 46 s on 16 vCPUs (AMD EPYC).", "r²SCAN single point, with a search for lower electronic states, in our DFT code (108 atoms): 119 s on 8 vCPUs (AMD EPYC).", "r²SCAN relaxation in our DFT code, 2 runs (108 to 256 atoms): 21 to 147 s each on 8 vCPUs (AMD EPYC, Intel Xeon)."]}